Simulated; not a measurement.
{"series": "Reactions of RuH2(PF3)4 in the gas: abstraction at Ru–H", "what_changes": "the other molecule", "about": "These values are gathered from the members' own records, and the series may have further members that aren't given here. A pair of members is compared in the methods that have both. The methods disagree on it if two put it in opposite orders, each by more than any stated margin, and it's otherwise too close to tell if one is within that margin. Signs are counted likewise. A percentage is null where the mean size is within the margin. Agreement between methods doesn't show that they're right.", "quantities": [{"quantity": "the reaction's enthalpy at 298 K, in kJ/mol", "methods_and_checks": ["Single points in def2-TZVPD in PySCF, on ωB97X-D3(BJ) structures (or in a few cases ωB97X-V's) that the learned potential OrbMol-v2 proposed, with harmonic thermal terms. Each is one reaction of free molecules in the gas, which was listed by rule, and the pair may react faster in another way. Against measurements on small molecules, ωB97M-V missed three of our five marks. Its reaction enthalpies are off by 7 kJ/mol on average (8%) in 27 cases with no transition metal, which passed, and by 20 (24%) in 14 with one, which missed. Its 16 rates of abstraction are off threefold on average, which passed. Its 12 other rates are off twentyfold, and their changes between like cases by 106%, which missed. The worst are its only two of transition metals: Ti(NMe2)4 with NH3 is ten million times too slow, for no known reason, and Fe(CO)4 with H2, which changes spin, 20,000 times too fast. Its 20 activation energies are off by 7 kJ/mol (42%), which missed. In that order CCSD(T), which lacks that Ti case, is off by 6%, 16%, elevenfold, eightfold and 21%. Four more cases have no calculated rate. Nearly all the rates are of silanes and germanes, and none is of Mo, W, Ru, Rh or Ir, nor of an exchange between centres, a silylation, an addition to an oxo or a transfer of O."], "members": [{"member": "RuH2(PF3)4 + CH3 → RuH(PF3)4 + CH4", "note": "Its own record has doubts.", "ωB97M-V": -113.5, "PW6B95-D3(BJ)": -128.0, "PBE0-D3(BJ)": -119.8, "r²SCAN-D4": -106.9}, {"member": "RuH2(PF3)4 + Cl → RuH(PF3)4 + HCl", "ωB97M-V": -106.0, "PW6B95-D3(BJ)": -117.6, "PBE0-D3(BJ)": -116.4, "r²SCAN-D4": -115.1}, {"member": "RuH2(PF3)4 + H → RuH(PF3)4 + H2", "ωB97M-V": -105.9, "PW6B95-D3(BJ)": -119.8, "PBE0-D3(BJ)": -108.7, "r²SCAN-D4": -115.7}, {"member": "RuH2(PF3)4 + NH2 → RuH(PF3)4 + NH3", "note": "Its own record has doubts.", "ωB97M-V": -121.8, "PW6B95-D3(BJ)": -133.1, "PBE0-D3(BJ)": -128.3, "r²SCAN-D4": -117.1}, {"member": "RuH2(PF3)4 + O → RuH(PF3)4 + OH (O as a triplet)", "ωB97M-V": -104.5, "PW6B95-D3(BJ)": -114.8, "PBE0-D3(BJ)": -116.3, "r²SCAN-D4": -121.9}, {"member": "RuH2(PF3)4 + OH → RuH(PF3)4 + H2O", "ωB97M-V": -164.4, "PW6B95-D3(BJ)": -175.2, "PBE0-D3(BJ)": -171.6, "r²SCAN-D4": -165.3}], "agreement": {"margin": 4.0, "all methods": {"on_each_member's_sign": {"agree": 6, "disagree": 0}, "on_each_pair's_order": {"agree": 6, "disagree": 5, "too_close_to_tell": 4}}, "PW6B95-D3(BJ) against ωB97M-V": {"on_each_member's_sign": {"agree": 6, "disagree": 0}, "on_each_pair's_order": {"agree": 12, "disagree": 0, "too_close_to_tell": 3}, "mean_difference": -12.1, "mean_absolute_difference_as_percent_of_the_mean_size": 10.1, "mean_absolute_difference_in_changes_between_members_as_percent_of_their_mean_size": 8.6}, "PBE0-D3(BJ) against ωB97M-V": {"on_each_member's_sign": {"agree": 6, "disagree": 0}, "on_each_pair's_order": {"agree": 10, "disagree": 0, "too_close_to_tell": 5}, "mean_difference": -7.5, "mean_absolute_difference_as_percent_of_the_mean_size": 6.3, "mean_absolute_difference_in_changes_between_members_as_percent_of_their_mean_size": 16.4}, "r²SCAN-D4 against ωB97M-V": {"on_each_member's_sign": {"agree": 6, "disagree": 0}, "on_each_pair's_order": {"agree": 6, "disagree": 4, "too_close_to_tell": 5}, "mean_difference": -4.32, "mean_absolute_difference_as_percent_of_the_mean_size": 6.8, "mean_absolute_difference_in_changes_between_members_as_percent_of_their_mean_size": 48.4}}}, {"quantity": "the enthalpy of the fastest path's highest saddle over the free reactants at 298 K, in kJ/mol", "methods_and_checks": ["Single points in def2-TZVPD in PySCF, on ωB97X-D3(BJ) structures (or in a few cases ωB97X-V's) that the learned potential OrbMol-v2 proposed, with harmonic thermal terms. Each is one reaction of free molecules in the gas, which was listed by rule, and the pair may react faster in another way. Against measurements on small molecules, ωB97M-V missed three of our five marks. Its reaction enthalpies are off by 7 kJ/mol on average (8%) in 27 cases with no transition metal, which passed, and by 20 (24%) in 14 with one, which missed. Its 16 rates of abstraction are off threefold on average, which passed. Its 12 other rates are off twentyfold, and their changes between like cases by 106%, which missed. The worst are its only two of transition metals: Ti(NMe2)4 with NH3 is ten million times too slow, for no known reason, and Fe(CO)4 with H2, which changes spin, 20,000 times too fast. Its 20 activation energies are off by 7 kJ/mol (42%), which missed. In that order CCSD(T), which lacks that Ti case, is off by 6%, 16%, elevenfold, eightfold and 21%. Four more cases have no calculated rate. Nearly all the rates are of silanes and germanes, and none is of Mo, W, Ru, Rh or Ir, nor of an exchange between centres, a silylation, an addition to an oxo or a transfer of O."], "members": [{"member": "RuH2(PF3)4 + CH3 → RuH(PF3)4 + CH4", "note": "Its own record has doubts.", "ωB97M-V": 1.1, "PW6B95-D3(BJ)": -4.6, "PBE0-D3(BJ)": -7.0, "r²SCAN-D4": -5.5}, {"member": "RuH2(PF3)4 + H → RuH(PF3)4 + H2", "ωB97M-V": 3.4, "PW6B95-D3(BJ)": -2.5, "PBE0-D3(BJ)": -4.9, "r²SCAN-D4": -14.1}], "agreement": {"margin": 4.0, "all methods": {"on_each_member's_sign": {"agree": 0, "disagree": 0, "too_close_to_tell": 2}, "on_each_pair's_order": {"agree": 0, "disagree": 0, "too_close_to_tell": 1}}, "PW6B95-D3(BJ) against ωB97M-V": {"on_each_member's_sign": {"agree": 0, "disagree": 0, "too_close_to_tell": 2}, "on_each_pair's_order": {"agree": 0, "disagree": 0, "too_close_to_tell": 1}, "mean_difference": -5.8, "mean_absolute_difference_as_percent_of_the_mean_size": null, "mean_absolute_difference_in_changes_between_members_as_percent_of_their_mean_size": null}, "PBE0-D3(BJ) against ωB97M-V": {"on_each_member's_sign": {"agree": 0, "disagree": 0, "too_close_to_tell": 2}, "on_each_pair's_order": {"agree": 0, "disagree": 0, "too_close_to_tell": 1}, "mean_difference": -8.2, "mean_absolute_difference_as_percent_of_the_mean_size": null, "mean_absolute_difference_in_changes_between_members_as_percent_of_their_mean_size": null}, "r²SCAN-D4 against ωB97M-V": {"on_each_member's_sign": {"agree": 0, "disagree": 0, "too_close_to_tell": 2}, "on_each_pair's_order": {"agree": 0, "disagree": 0, "too_close_to_tell": 1}, "mean_difference": -12.1, "mean_absolute_difference_as_percent_of_the_mean_size": null, "mean_absolute_difference_in_changes_between_members_as_percent_of_their_mean_size": null}}}]}